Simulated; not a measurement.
{"property": "how strain changes a point defect's energies", "host": "θ-Al2O3", "formula": "Al2O3", "defect": "F on a site of O paired with a vacancy of O", "symbol": "F_O–v_O", "method": "Plane-wave PAW DFT, in a supercell of 190 sites with one k-point away from Γ, Gaussian smearing of 0.01 eV and no symmetry, at 0 K and without vibrations, dispersion or spin–orbit coupling. Each charge starts from its own lowest site, structure and spin, which a search of many sites, rebonded shapes and random moves had found in r²SCAN and HSE06, without strain and with an older build. HSE06 relaxed the atoms to 0.005 eV/Å without strain, and to 0.01 at each strain of the series. DD-r²SCAN and r²SCAN each moved the atoms again, without strain. Each method has its own lattice and elastic constants, and its cutoff's middle is 510 eV in HSE06, 570 eV in DD-r²SCAN and 570 eV in r²SCAN. DD-r²SCAN is a dielectric-dependent global hybrid on r²SCAN, whose 33.2% of exact exchange is the inverse of r²SCAN's optical permittivity. Each relaxed cell was searched for lower electronic states, with an open shell's net spin held. A strained one starts from the unstrained structure and magnetic order, so another form may come lower under strain. Dipoles come from the stress less the perfect supercell's, averaged over the defect's own symmetry. Charged formation energies have Kumagai and Oba's correction, with r²SCAN's static permittivity and its slope in the strain. Their dipoles take the band edge's own slope, in place of the program's estimated offset.", "known_error": "Against measurements, and as a share of their mean size, HSE06 missed the volumes of 12 dopants in Si, Ge, GaAs and diamond by 20% on average, the pressure shifts of 16 levels in Si, Ge, GaAs and InP by 19%, and the traceless dipoles of 6 defects in Si and diamond by 26%, with every clear sign right. Most of those levels' shifts are largely the band's own. No other host was checked, and so no oxide or nitride.", "definitions": "Strain and stress are positive in tension. The conventional cell's a lies along x and its b in the plane of x and y, and tensors are listed as xx, yy, zz, yz, xz and xy. The elastic dipole is minus the formation energy's slope in the strain, with the atoms' chemical potentials fixed. The relaxation volume is that energy's slope in the pressure, where 1 Å³ is 6.24 meV/GPa. It's the crystal's change of volume at a fixed number of sites. An atom's listed neighbours are only its nearest, and may leave out bonds that are over about a tenth longer. So these volumes and the series leave out the new site that a vacancy's atom may take elsewhere, which its formation volume and enthalpy would include. A charged defect's values depend on where its electrons go, and have the Fermi level tied to the valence band's top unless they name the conduction band. Where a strain splits either edge, dipoles and slopes take its mean, while the series takes the highest valence state and the lowest conduction one. Under biaxial strain the crystal is a film on the named plane with a free face, and under uniaxial stress a bar along the named direction with free sides, both by linear elasticity. The values hold only for the printed form and its copies under the host's symmetry. Any form on an unlike site or along an unlike bond wasn't strained, though it can lie close in energy and have slopes of the other sign.", "notes": ["By the search it can also take the charge +3, at which it wasn't strained.", "All the methods share a supercell and k-point that needn't have the host's symmetry. Where an unpaired electron has nearly equal orbitals to choose from, that can pick one or turn the dipole."], "host_crystal": {"space_group": "C2/m", "a_b_c_Å": {"HSE06": [11.802, 2.908, 5.615], "DD-r²SCAN": [11.706, 2.886, 5.578], "r²SCAN": [11.809, 2.91, 5.621]}, "β_in_HSE06_degrees": 104.1, "volume_per_atom_Å3": {"HSE06": 9.35, "DD-r²SCAN": 9.14, "r²SCAN": 9.37}, "bulk_modulus_GPa": {"HSE06": 203, "DD-r²SCAN": 219, "r²SCAN": 203}, "elastic_constants_in_HSE06_GPa": {"C11": 295, "C12": 123, "C13": 148, "C15": -30, "C22": 427, "C23": 72, "C25": 16, "C33": 443, "C35": 16, "C44": 81, "C46": 23, "C55": 112, "C66": 132}, "band_gap_eV": {"HSE06": 6.6, "DD-r²SCAN": 8.9, "r²SCAN": 5.57}, "gap_under_pressure_meV_per_GPa": {"HSE06": 45.4, "DD-r²SCAN": 45.2, "r²SCAN": 44.9}, "dipole_to_add_per_unit_charge_for_the_conduction_band_in_HSE06_eV": [8.7, 9.1, 10.5, 0.0, -1.7, 0.0]}, "states": [{"charge": 1, "net_spin_μB": 0, "structure_in_HSE06": {"point_group_within_0.1_Å": "1", "in_words": "One F has 3 Al at 1.90 to 2.06 Å, and lies on a site of O, which in the perfect crystal has 3 neighbours at a mean 1.83 Å. A site of O, which in the perfect crystal has 3 neighbours at a mean 1.79 Å, is empty, with 2 Al at 1.51 to 1.64 Å and 1 Al at 1.99 Å from its middle.", "nearest_atoms_Å": ["F -0.67 0.73 -0.97", "Al -0.16 0.53 0.86", "Al -0.25 -2.06 0.67", "Al 2.62 -0.73 1.33", "Al -0.33 2.27 -2.26", "Al -0.34 -0.83 -2.27"]}, "Bader_charges_and_volumes_in_HSE06": "F -0.95 e and 12.1 Å³; the perfect host's Al +2.58 e and 3.3 Å³; the perfect host's O -1.72 e and 13.4 Å³", "elastic_dipole_eV": {"HSE06": [0.5, -4.4, 1.1, 0.0, 1.6, 0.0], "DD-r²SCAN": [0.3, -4.7, 1.0, 0.0, 1.7, 0.0], "r²SCAN": [0.1, -4.6, 1.2, 0.0, 1.5, 0.0]}, "relaxation_volume_Å3": {"HSE06": -0.6, "DD-r²SCAN": -0.7, "r²SCAN": -0.8}, "relaxation_volume_with_the_Fermi_level_at_the_conduction_band_Å3": {"HSE06": 6.7, "DD-r²SCAN": 6.5, "r²SCAN": 6.4}, "slopes_of_the_formation_energy": {"meV_per_%_of_biaxial_strain": {"(0 0 1)": {"HSE06": 42, "DD-r²SCAN": 45, "r²SCAN": 48}}, "meV_per_%_of_strain_under_uniaxial_stress": {"[1 0 0]": {"HSE06": -18, "DD-r²SCAN": -18, "r²SCAN": -14}}}}, {"charge": 0, "net_spin_μB": 1, "structure_in_HSE06": {"point_group_within_0.04_Å": "1", "in_words": "One F has 3 Al at 1.92 to 2.12 Å, and lies on a site of O, which in the perfect crystal has 3 neighbours at a mean 1.83 Å. A site of O, which in the perfect crystal has 3 neighbours at a mean 1.79 Å, is empty, with 1 Al at 1.35 Å, 1 Al at 1.68 Å and 1 Al at 1.89 Å from its middle. The host's other largest moves are Al by 0.46 Å. The largest moments, in μB, are 0.26 on Al, 0.20 on Al and 0.15 on Al.", "nearest_atoms_Å": ["F -0.65 0.75 -1.02", "Al -0.08 0.39 0.99", "Al -0.36 -2.04 0.68", "Al 2.51 -0.72 1.36", "Al -0.34 2.23 -2.20", "Al -0.36 -0.83 -2.20"]}, "Bader_charges_and_volumes_in_HSE06": "F -0.96 e and 12.0 Å³", "elastic_dipole_eV": {"HSE06": [2.4, -3.7, 6.3, 0.9, 0.3, 2.9], "DD-r²SCAN": [2.2, -4.0, 6.3, 1.0, 0.3, 2.9], "r²SCAN": [2.2, -3.7, 6.1, 0.9, 0.3, 2.7]}, "relaxation_volume_Å3": {"HSE06": 1.2, "DD-r²SCAN": 1.0, "r²SCAN": 1.1}, "slopes_of_the_formation_energy": {"meV_per_%_of_biaxial_strain": {"(0 0 1)": {"HSE06": 45, "DD-r²SCAN": 49, "r²SCAN": 46}}, "meV_per_%_of_strain_under_uniaxial_stress": {"[1 0 0]": {"HSE06": -15, "DD-r²SCAN": -14, "r²SCAN": -13}}}}, {"charge": -1, "net_spin_μB": 0, "structure_in_HSE06": {"point_group_within_0.1_Å": "1", "in_words": "One F lies between the sites, with 2 Al at 1.83 to 1.88 Å. A site of O, which in the perfect crystal has 3 neighbours at a mean 1.79 Å, is empty, with 1 Al at 1.46 Å, 1 Al at 1.67 Å and 1 Al at 1.86 Å from its middle. A site of O, which in the perfect crystal has 3 neighbours at a mean 1.83 Å, is empty, with 1 Al at 1.56 Å, 1 Al at 1.83 Å and 1 Al at 2.01 Å from its middle.", "nearest_atoms_Å": ["F -1.10 1.01 0.44", "Al 2.37 -0.01 -0.34", "Al -0.10 0.10 1.68", "Al 2.58 -2.57 -0.33", "Al -0.23 -1.31 -0.78", "Al -0.23 1.80 -1.02"]}, "elastic_dipole_eV": {"HSE06": [3.9, 7.8, -0.8, -4.8, -0.6, -5.6], "DD-r²SCAN": [3.6, 8.3, -1.2, -5.0, -0.6, -5.9], "r²SCAN": [3.8, 7.9, -0.8, -4.8, -0.5, -5.9]}, "relaxation_volume_Å3": {"HSE06": 3.0, "DD-r²SCAN": 2.8, "r²SCAN": 3.0}, "relaxation_volume_with_the_Fermi_level_at_the_conduction_band_Å3": {"HSE06": -4.3, "DD-r²SCAN": -4.5, "r²SCAN": -4.2}, "slopes_of_the_formation_energy": {"meV_per_%_of_biaxial_strain": {"(0 0 1)": {"HSE06": -120, "DD-r²SCAN": -124, "r²SCAN": -120}}, "meV_per_%_of_strain_under_uniaxial_stress": {"[1 0 0]": {"HSE06": -20, "DD-r²SCAN": -17, "r²SCAN": -19}}}}], "levels": [{"transition": "(+1/0)", "above_the_valence_band_eV": {"HSE06": 5.77, "DD-r²SCAN": 7.05, "r²SCAN": 4.89}, "growth_of_its_distance_from_the_valence_band_meV_per_GPa": {"HSE06": 12, "DD-r²SCAN": 11, "r²SCAN": 12}, "growth_of_its_distance_from_the_conduction_band_meV_per_GPa": {"HSE06": 34, "DD-r²SCAN": 35, "r²SCAN": 33}}, {"transition": "(0/-1)", "notes": ["These charges' lowest forms are different centres, on unlike sites, along unlike axes or with their parts exchanged. So this level and its shifts hold only if the defect can move from one to the other."], "above_the_valence_band_eV": {"HSE06": 5.92, "DD-r²SCAN": 7.38, "r²SCAN": 5.16}, "growth_of_its_distance_from_the_valence_band_meV_per_GPa": {"HSE06": 11, "DD-r²SCAN": 11, "r²SCAN": 12}, "growth_of_its_distance_from_the_conduction_band_meV_per_GPa": {"HSE06": 34, "DD-r²SCAN": 34, "r²SCAN": 33}}], "agreement_of_the_methods": "Each of the defect's volumes and slopes has 3 methods. Of the 15 that aren't close to zero, they agree on every sign, and their range is a median 10% of the largest size. They agree on the order of the charges' volumes.", "series_in_HSE06": {"hydrostatic_pressure": {"volume_change_%": [-1.5, 0.0, 1.5], "pressure_GPa": [3.14, 0.0, -2.96], "band_gap_eV": [6.74, 6.601, 6.464], "charge_+1": {"change_in_formation_energy_meV": [-16, 0, 6], "the_same_at_the_conduction_band_meV": [123, 0, -130], "mean_distance_from_F_to_its_3_nearest_Al_Å": [1.993, 2.003, 2.013], "mean_distance_from_an_empty_site_of_O_to_its_neighbours_Å": [1.696, 1.714, 1.733]}, "charge_0": {"change_in_formation_energy_meV": [20, 0, -28], "mean_distance_from_F_to_its_3_nearest_Al_Å": [2.001, 2.012, 2.024], "mean_distance_from_an_empty_site_of_O_to_its_neighbours_Å": [1.625, 1.638, 1.652]}, "charge_-1": {"change_in_formation_energy_meV": [50, 0, -63], "mean_distance_from_F_to_its_2_nearest_Al_Å": [1.852, 1.851, 1.852], "mean_distance_from_an_empty_site_of_O_to_its_neighbours_Å": [1.717, 1.733, 1.75]}, "(+1/0)_above_the_valence_band_eV": [5.811, 5.775, 5.741], "(0/-1)_between_different_centres_above_the_valence_band_eV": [5.951, 5.921, 5.885]}, "biaxial_strain_on_(0 0 1)": {"strain_%": [-2.0, -1.0, 0.0, 1.0, 2.0], "stress_GPa": [-8.42, -4.26, 0.0, 4.25, 8.42], "volume_change_per_unit_strain": 1.5, "band_gap_eV": [6.832, 6.719, 6.601, 6.475, 6.341], "rise_of_the_valence_top_beyond_its_mean_slope_meV": [-4, 0, 0, 0, -1], "charge_+1": {"change_in_formation_energy_meV": [-104, -47, 0, 35, 55], "the_same_at_the_conduction_band_meV": [128, 72, 0, -91, -205], "mean_distance_from_F_to_its_3_nearest_Al_Å": [1.992, 1.998, 2.003, 2.009, 2.014], "mean_distance_from_an_empty_site_of_O_to_its_neighbours_Å": [1.672, 1.692, 1.714, 1.737, 1.762]}, "charge_0": {"change_in_formation_energy_meV": [-113, -52, 0, 36, 53], "mean_distance_from_F_to_its_3_nearest_Al_Å": [2.015, 2.013, 2.012, 2.013, 2.016], "mean_distance_from_an_empty_site_of_O_to_its_neighbours_Å": [1.601, 1.619, 1.638, 1.659, 1.682]}, "charge_-1": {"change_in_formation_energy_meV": [184, 106, 0, -130, -286], "mean_distance_from_F_to_its_2_nearest_Al_Å": [1.917, 1.872, 1.851, 1.841, 1.834], "mean_distance_from_an_empty_site_of_O_to_its_neighbours_Å": [1.7, 1.716, 1.733, 1.752, 1.773]}, "(+1/0)_above_the_valence_band_eV": [5.765, 5.77, 5.775, 5.776, 5.773], "(0/-1)_between_different_centres_above_the_valence_band_eV": [6.218, 6.078, 5.921, 5.754, 5.581], "notes": ["At +1% and +2%, the two levels of the charge 0 are in reverse order, so these forms give it no stable range there, though another of its centres might."]}, "uniaxial_stress_along_[1 0 0]": {"strain_%": [-1.0, 0.0, 1.0], "stress_GPa": [-2.06, 0.0, 2.1], "volume_change_per_unit_strain": 0.44, "band_gap_eV": [6.627, 6.601, 6.574], "charge_+1": {"change_in_formation_energy_meV": [14, 0, -23], "the_same_at_the_conduction_band_meV": [40, 0, -49], "mean_distance_from_F_to_its_3_nearest_Al_Å": [2.008, 2.003, 1.998], "mean_distance_from_an_empty_site_of_O_to_its_neighbours_Å": [1.699, 1.714, 1.73]}, "charge_0": {"change_in_formation_energy_meV": [14, 0, -17], "mean_distance_from_F_to_its_3_nearest_Al_Å": [2.014, 2.012, 2.011], "mean_distance_from_an_empty_site_of_O_to_its_neighbours_Å": [1.628, 1.638, 1.648]}, "charge_-1": {"change_in_formation_energy_meV": [14, 0, -24], "mean_distance_from_F_to_its_2_nearest_Al_Å": [1.864, 1.851, 1.843], "mean_distance_from_an_empty_site_of_O_to_its_neighbours_Å": [1.727, 1.733, 1.74]}, "(+1/0)_above_the_valence_band_eV": [5.775, 5.775, 5.781], "(0/-1)_between_different_centres_above_the_valence_band_eV": [5.921, 5.921, 5.913]}}, "run_times": ["HSE06 relaxation and search for lower states of the perfect supercell, in the DFT code (190 atoms): 25 s on one H200.", "HSE06 relaxation and search for lower states, in the DFT code, 3 runs (189 atoms): 23 to 27 s each on one H200.", "HSE06 relaxations and searches for lower states under strain of the perfect supercell, in the DFT code, 3 runs (190 atoms): 43 to 73 s each on one H200.", "HSE06 relaxations and searches for lower states under strain, in the DFT code, 3 runs (189 atoms): 135 to 151 s each on one H200.", "DD-r²SCAN relaxation and search for lower states of the perfect supercell, in the DFT code (190 atoms): 34 s on one H200.", "DD-r²SCAN relaxation and search for lower states, in the DFT code, 3 runs (189 atoms): 34 to 43 s each on one H200.", "r²SCAN relaxation and search for lower states of the perfect supercell, in the DFT code (190 atoms): 121 s on 8 vCPUs (AMD EPYC).", "r²SCAN relaxation and search for lower states, in the DFT code, 3 runs (189 atoms): 154 to 452 s each on 8 vCPUs (AMD EPYC, Intel Xeon)."]}